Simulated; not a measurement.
{"material": "amorphous Si₈₇Ti₈Ta₅ oxynitride with 6% N", "family": "silicate, aluminate and oxynitride glasses", "design": {"Al": 0, "Mg": 0, "Sr": 0, "La": 0, "Y": 0, "Sc": 0, "Ta": 5, "Ti": 8, "nitrogen": 6}, "nominal_atomic_percent": {"Si": 29.33, "Ti": 2.7, "Ta": 1.69, "O": 62.31, "N": 3.98}, "method": "One small cell of this glass, which a learned potential quenched from the melt. r²SCAN in the DFT code relaxed the atoms without spin, in a cell whose volume the potential had set, and HSE06 was run on the result. A gap lies between a cell's highest filled and lowest empty levels at Γ, so tail and defect states count. The formation energy is from the elements' crystals and O₂ and N₂ molecules, with no correction. The quench is many orders of magnitude faster than any real melt's, and the glass has no hydrogen or pores, so a deposited film may be denser or lighter. This composition may crystallise, unmix or lose nitrogen when it is really melted.", "check_against_measurements": "None of these values has been checked against measurements.", "atoms_in_the_cell": {"N": 4, "O": 49, "Si": 23, "Ta": 2, "Ti": 2}, "shows_crystalline_order": false, "formation_energy_ev_per_atom": -2.737, "r2scan_gap_ev": 2.51, "hse06_gap_ev": 3.66, "relaxation": {"converged": true, "steps": 8, "energy_change_ev": -0.158, "largest_force_left_ev_per_angstrom": 0.027}, "structure_from_the_learned_potential": {"cubic_cell_side_angstrom": 10.639, "positions_angstrom": {"N": [[5.506, 0.985, 2.916], [3.236, 7.156, 9.894], [3.278, 9.161, 1.275], [10.6, 5.975, 5.605]], "O": [[2.728, 7.386, 3.226], [6.237, 8.951, 2.466], [7.942, 6.224, 9.002], [7.903, 4.663, 6.001], [6.408, 2.627, 6.817], [9.08, 4.698, 3.414], [10.167, 0.649, 4.116], [4.208, 8.423, 7.327], [0.101, 4.12, 1.336], [1.546, 9.861, 3.214], [5.986, 3.767, 4.483], [1.589, 0.006, 10.227], [5.638, 7.859, 0.295], [9.8, 4.414, 9.508], [6.192, 6.686, 6.87], [0.199, 0.879, 1.615], [3.502, 5.057, 4.46], [3.438, 1.258, 1.04], [8.972, 10.552, 6.367], [8.357, 5.082, 0.871], [0.133, 8.702, 6.249], [4.73, 2.87, 8.733], [10.246, 6.592, 2.092], [1.099, 7.131, 7.939], [9.824, 9.243, 2.416], [2.364, 7.139, 5.801], [7.023, 3.897, 9.635], [8.538, 7.461, 3.933], [4.572, 0.734, 7.289], [4.183, 9.842, 9.78], [3.99, 2.928, 5.923], [9.488, 0.723, 10.009], [4.566, 4.817, 10.419], [3.385, 5.439, 8.085], [1.846, 4.783, 10.153], [7.53, 9.825, 0.203], [0.784, 2.42, 10.115], [8.488, 7.713, 6.805], [3.95, 9.574, 4.003], [5.507, 2.66, 0.751], [8.087, 7.623, 1.322], [8.258, 2.217, 5.086], [9.199, 9.332, 8.6], [6.001, 9.38, 5.975], [4.776, 7.231, 4.866], [7.7, 10.458, 4.151], [7.047, 0.358, 8.638], [6.587, 8.502, 8.53], [3.91, 3.017, 3.038]], "Si": [[4.862, 2.331, 7.197], [3.069, 10.545, 0.271], [0.319, 0.974, 0.004], [9.6, 5.085, 1.925], [4.343, 3.656, 4.476], [9.196, 7.78, 2.467], [7.341, 7.221, 7.905], [8.776, 0.688, 4.942], [0.479, 3.964, 10.394], [4.62, 1.994, 1.953], [5.317, 7.908, 6.211], [8.274, 4.896, 9.893], [5.489, 3.527, 10.029], [7.138, 3.291, 5.553], [3.3, 6.639, 4.535], [3.26, 5.441, 9.737], [0.779, 7.193, 6.336], [8.298, 10.374, 9.512], [6.871, 8.61, 1.032], [4.122, 8.329, 0.037], [0.118, 10.485, 2.853], [9.383, 9.116, 6.992], [2.883, 9.003, 2.921]], "Ta": [[5.833, 10.12, 3.848], [8.929, 5.852, 4.93]], "Ti": [[5.608, 10.039, 8.011], [2.911, 7.195, 7.988]]}}, "structure_relaxed_by_dft": {"cubic_cell_side_angstrom": 10.639, "positions_angstrom": {"N": [[5.553, 1.069, 2.952], [3.201, 7.14, 9.907], [3.255, 9.145, 1.29], [10.6, 5.994, 5.575]], "O": [[2.742, 7.366, 3.246], [6.203, 9.061, 2.364], [7.983, 6.211, 9.0], [7.968, 4.633, 6.009], [6.428, 2.646, 6.828], [9.083, 4.714, 3.404], [10.144, 0.634, 4.115], [4.219, 8.351, 7.379], [0.101, 4.145, 1.34], [1.491, 9.787, 3.219], [6.002, 3.786, 4.504], [1.595, 0.004, 10.234], [5.608, 7.838, 0.265], [9.799, 4.377, 9.512], [6.243, 6.676, 6.886], [0.213, 0.864, 1.62], [3.52, 5.06, 4.501], [3.456, 1.24, 1.07], [8.99, 10.571, 6.386], [8.35, 5.066, 0.864], [0.14, 8.719, 6.203], [4.704, 2.913, 8.716], [10.202, 6.62, 2.075], [1.061, 7.142, 7.924], [9.746, 9.265, 2.389], [2.371, 7.131, 5.824], [7.018, 3.897, 9.611], [8.504, 7.454, 3.923], [4.637, 0.753, 7.33], [4.152, 9.819, 9.796], [4.009, 2.908, 5.911], [9.499, 0.714, 10.007], [4.568, 4.832, 10.407], [3.317, 5.443, 8.087], [1.837, 4.759, 10.149], [7.54, 9.814, 0.14], [0.795, 2.411, 10.147], [8.525, 7.709, 6.795], [3.942, 9.587, 3.97], [5.501, 2.672, 0.735], [8.021, 7.607, 1.315], [8.248, 2.204, 5.061], [9.249, 9.322, 8.584], [5.997, 9.368, 6.055], [4.789, 7.243, 4.908], [7.661, 10.415, 4.232], [7.084, 0.364, 8.586], [6.657, 8.503, 8.556], [3.922, 3.061, 3.024]], "Si": [[4.885, 2.35, 7.191], [3.063, 10.532, 0.291], [0.325, 0.964, 0.012], [9.593, 5.108, 1.916], [4.363, 3.665, 4.481], [9.141, 7.793, 2.458], [7.388, 7.227, 7.914], [8.759, 0.671, 4.949], [0.47, 3.953, 10.408], [4.628, 2.023, 1.957], [5.333, 7.887, 6.265], [8.284, 4.878, 9.891], [5.485, 3.54, 10.012], [7.164, 3.299, 5.56], [3.322, 6.643, 4.565], [3.238, 5.431, 9.745], [0.778, 7.207, 6.323], [8.329, 10.361, 9.468], [6.845, 8.619, 0.962], [4.09, 8.32, 0.044], [0.085, 10.467, 2.851], [9.405, 9.126, 6.971], [2.861, 8.983, 2.942]], "Ta": [[5.811, 10.159, 3.806], [8.934, 5.859, 4.918]], "Ti": [[5.64, 10.025, 7.992], [2.88, 7.188, 8.021]]}}, "run_times": ["a learned potential's quench at 7 K/ps in LAMMPS, 4 melts to a run, 4 runs (398 to 401 atoms): 3,337 to 4,478 s each on 4 vCPUs (AMD EPYC).", "a learned potential's quench of 6 small cells in LAMMPS (80 atoms): 223 s on 4 vCPUs (AMD EPYC).", "r²SCAN relaxation, 6 runs (80 atoms): 35 to 70 s each on 16 vCPUs (AMD EPYC, Intel Xeon).", "r²SCAN single point, 6 runs (80 atoms): 7 to 12 s each on 16 vCPUs (AMD EPYC, Intel Xeon).", "HSE06 single point, 6 runs (80 atoms): 14 to 47 s each on 16 vCPUs (AMD EPYC, Intel Xeon)."]}